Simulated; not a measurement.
{"formula": "Fr3IrH6", "space_group": "Fm-3m", "property": "Bader charges", "method": {"name": "r²SCAN, with Bader's analysis of the density", "program": "our DFT code", "known_error": "In our tests on over 100 crystals, our DFT code's and VASP's mean charges of an element differed by 0.01 e in the median, and by about 0.3 e at most, in perchlorates, where our DFT code's match a calculation with all the electrons."}, "notes": ["A Bader charge is not an oxidation state: in a salt it's usually smaller, and in an alloy it also counts how the atoms share the space.", "Our own script averages the atoms' charges, and gives any maximum of the density on a bond between two like atoms of a non-metal or metalloid to those atoms.", "The values leave out spin–orbit coupling.", "The remaining notes are on the crystal's structure and ground state.", "Nearly all the compounds of Fr from which the hull is built are copies of like elements' compounds, so a missing competing phase is likelier than usual.", "The gap in r²SCAN is typically 20 to 30% too narrow, by our tests.", "With spin–orbit coupling a gap in r²SCAN is usually too narrow, so it needn't be nearer the real one than the gap without."], "structure": {"cell": {"a": 9.285}, "sites": [["Fr", "4a", 0, 0, 0], ["Fr", "8c", 0.25, 0.25, 0.25], ["Ir", "4b", 0.5, 0.5, 0.5], ["H", "24e", 0.319, 0, 0]], "relaxed_in": "r²SCAN", "starting_structure": "a guess, made by putting other elements into another crystal's structure, with its cell estimated from like compounds, by learned potentials and a fit to DFT's volumes"}, "values": {"mean_charges_e": {"Fr": 0.79, "Ir": 0.12, "H": -0.42}, "mean_basin_volumes_Å3": {"Fr": 39.9, "Ir": 21.8, "H": 9.8}}, "ground_state": {"method": "r²SCAN", "program": "our DFT code", "energy_above_hull_meV_per_atom": 0, "magnetic_order": "none"}, "run_times": {"this_property": ["Our DFT code, r²SCAN single point with Bader charges (10 atoms, 6×6×6 k-mesh): 10 s on 4 vCPUs (Intel Xeon)."]}}